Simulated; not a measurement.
{"series": "Selective deposition: each precursor on a layer of AcOH [acetic acid] on bare Mo(110)", "what_changes": "the precursor", "about": "These values are gathered from the members' own records, and the series may have further members that aren't given here. A pair of members is compared in the methods that have both. The methods disagree on it if two put it in opposite orders, each by more than any stated margin, and it's otherwise too close to tell if one is within that margin. Signs are counted likewise. A percentage is null where the mean size is within the margin. Agreement between methods doesn't show that they're right.", "quantities": [{"quantity": "the whole precursor's adsorption energy on the full layer, in eV", "methods_and_checks": ["Plane-wave PAW DFT on slabs in the DFT code. Learned potentials proposed the structures, r²SCAN+rVV10 converged them, and any other method is a single point on those. Energies have no zero-point terms. Each member has the fastest of its searched reactions, by transition-state theory at 250 °C and 10 Pa, so the sort can change along the series. A product can fall back until its by-product leaves, or until a further step uses it up, which is assumed to take a second. An H atom that splits off an arriving molecule on a metal is assumed not to return. The layer is one packing in a small periodic cell, on an ideal slab, and a missing molecule repeats in every cell. A real layer has a range of gaps, and boundaries and dirt, and can spread aside to make room. A co-reactant can also change it, as by hydrolysing a silane's remaining ligands. So these numbers don't say whether a real film grows. No barrier in a layer has been checked against a measurement. Forty cases on layers were searched again, from another seed and with twice the effort. In r²SCAN+rVV10, 76 bound states moved by 0.06 eV on average (5% of the binding), and three were lower by 0.2 to 0.9 eV. 126 reactions' tops moved by 0.15 eV (13% of their mean distance from the gas's level): 12 were lower by 0.2 to 1.3 eV, and 14 higher by 0.2 to 1.0. So the fastest rate at 250 °C moved over a hundredfold on 17 of 75 faces. Both searches share their potentials and their rules for sites, and can miss the same path. These are calculated steps on ideal slabs, and no forecast of whether or where a film grows, even where the methods agree. A rule that we built on such steps called 22 of 50 published cases of selective deposition rightly (44%), where always saying “no selectivity” gets 25."], "members": [{"member": "Hf(NMe₂)₄ [tetrakis(dimethylamido)hafnium]", "r²SCAN+rVV10": -0.94, "rev-vdW-DF2": -0.76, "optB88-vdW": -1.08}, {"member": "HfCl₄ [hafnium tetrachloride]", "r²SCAN+rVV10": -1.83, "rev-vdW-DF2": -1.43, "optB88-vdW": -1.68}, {"member": "Mo(CO)₆ [hexacarbonylmolybdenum]", "r²SCAN+rVV10": -0.58, "rev-vdW-DF2": -0.45, "optB88-vdW": -0.69}, {"member": "Mo(NMe₂)₄ [tetrakis(dimethylamido)molybdenum]", "note": "It's held by a transfer of charge, with no bond, and so this depends on its coverage.", "r²SCAN+rVV10": -1.21, "rev-vdW-DF2": -1.07, "optB88-vdW": -1.38}, {"member": "MoCl₅ [molybdenum pentachloride]", "r²SCAN+rVV10": -2.48, "rev-vdW-DF2": -1.78, "optB88-vdW": -2.01}, {"member": "MoCp₂H₂ [bis(cyclopentadienyl)dihydridomolybdenum]", "r²SCAN+rVV10": -0.84, "rev-vdW-DF2": -0.71, "optB88-vdW": -0.96}, {"member": "MoF₆ [molybdenum hexafluoride]", "note": "It's held by a transfer of charge, with no bond, and so this depends on its coverage.", "r²SCAN+rVV10": -1.28, "rev-vdW-DF2": -0.96, "optB88-vdW": -1.19}, {"member": "MoOCl₄ [tetrachlorooxomolybdenum]", "r²SCAN+rVV10": -2.14, "rev-vdW-DF2": -1.6, "optB88-vdW": -1.81}, {"member": "MoOF₄ [tetrafluorooxomolybdenum]", "r²SCAN+rVV10": -1.98, "rev-vdW-DF2": -1.36, "optB88-vdW": -1.63}, {"member": "MoO₂(acac)₂ [bis(acetylacetonato)dioxomolybdenum]", "r²SCAN+rVV10": -3.22, "rev-vdW-DF2": -2.3, "optB88-vdW": -2.74}, {"member": "MoO₂Br₂ [dibromodioxomolybdenum]", "r²SCAN+rVV10": -2.16, "rev-vdW-DF2": -1.72, "optB88-vdW": -1.91}, {"member": "MoO₂Cl₂ [dichlorodioxomolybdenum]", "r²SCAN+rVV10": -2.13, "rev-vdW-DF2": -1.71, "optB88-vdW": -1.89}, {"member": "Ru(EtCp)₂ [bis(ethylcyclopentadienyl)ruthenium]", "r²SCAN+rVV10": -1.03, "rev-vdW-DF2": -0.88, "optB88-vdW": -1.19}, {"member": "Ru(tmm)(CO)₃ [tricarbonyl(trimethylenemethane)ruthenium]", "r²SCAN+rVV10": -0.52, "rev-vdW-DF2": -0.39, "optB88-vdW": -0.63}]}, {"quantity": "the energy of the fastest reaction's top on the full layer, from the reactants, in eV", "methods_and_checks": ["Plane-wave PAW DFT on slabs in the DFT code. Learned potentials proposed the structures, r²SCAN+rVV10 converged them, and any other method is a single point on those. Energies have no zero-point terms. Each member has the fastest of its searched reactions, by transition-state theory at 250 °C and 10 Pa, so the sort can change along the series. A product can fall back until its by-product leaves, or until a further step uses it up, which is assumed to take a second. An H atom that splits off an arriving molecule on a metal is assumed not to return. The layer is one packing in a small periodic cell, on an ideal slab, and a missing molecule repeats in every cell. A real layer has a range of gaps, and boundaries and dirt, and can spread aside to make room. A co-reactant can also change it, as by hydrolysing a silane's remaining ligands. So these numbers don't say whether a real film grows. No barrier in a layer has been checked against a measurement. Forty cases on layers were searched again, from another seed and with twice the effort. In r²SCAN+rVV10, 76 bound states moved by 0.06 eV on average (5% of the binding), and three were lower by 0.2 to 0.9 eV. 126 reactions' tops moved by 0.15 eV (13% of their mean distance from the gas's level): 12 were lower by 0.2 to 1.3 eV, and 14 higher by 0.2 to 1.0. So the fastest rate at 250 °C moved over a hundredfold on 17 of 75 faces. Both searches share their potentials and their rules for sites, and can miss the same path. These are calculated steps on ideal slabs, and no forecast of whether or where a film grows, even where the methods agree. A rule that we built on such steps called 22 of 50 published cases of selective deposition rightly (44%), where always saying “no selectivity” gets 25."], "members": [{"member": "Hf(NMe₂)₄ [tetrakis(dimethylamido)hafnium]", "note": "Hf(NMe₂)₄ → C₈H₂₃HfN₄* + H*, by C–H scission. Its product has a HfC₈H₂₃N₄ with no bond to the face or the layer. Whether that would stay wasn't calculated.", "r²SCAN+rVV10": -0.02, "rev-vdW-DF2": 0.29, "optB88-vdW": -0.08}, {"member": "HfCl₄ [hafnium tetrachloride]", "note": "HfCl₄ → its products* (Hf–Cl parted). It's taken to have no barrier, which DFT didn't test."}, {"member": "Mo(CO)₆ [hexacarbonylmolybdenum]", "note": "[O]* + Mo(CO)₆ → [O]Mo(CO)₅* + CO, where the inhibitor's group is in square brackets. Its top is a constrained structure, and no saddle.", "r²SCAN+rVV10": 0.43, "rev-vdW-DF2": 0.72, "optB88-vdW": 0.5}, {"member": "Mo(NMe₂)₄ [tetrakis(dimethylamido)molybdenum]", "note": "Mo(NMe₂)₄ → C₈H₂₃MoN₄* + H*, by C–H scission. Its product has a MoC₈H₂₃N₄ with no bond to the face or the layer. Whether that would stay wasn't calculated.", "r²SCAN+rVV10": 0.07, "rev-vdW-DF2": 0.21, "optB88-vdW": -0.11}, {"member": "MoCl₅ [molybdenum pentachloride]", "note": "MoCl₅ → its products* (Mo–Cl parted). It's taken to have no barrier, which DFT didn't test."}, {"member": "MoCp₂H₂ [bis(cyclopentadienyl)dihydridomolybdenum]", "note": "MoCp₂H₂ → MoH(C₅H₅)₂* + H*.", "r²SCAN+rVV10": -0.07, "rev-vdW-DF2": 0.17, "optB88-vdW": -0.11}, {"member": "MoF₆ [molybdenum hexafluoride]", "note": "[O]* + MoF₆ → F* + [O]MoF₅*, where the inhibitor's group is in square brackets, and the product has changes beyond this equation (with all the products on the surface, 1 more F parted from the Mo). It's taken to have no barrier, which DFT didn't test. Somewhere on its path other bonds changed too, or an inhibitor was pushed up."}, {"member": "MoOCl₄ [tetrachlorooxomolybdenum]", "note": "MoOCl₄ → its products* (Mo–Cl parted). It's taken to have no barrier, which DFT didn't test."}, {"member": "MoOF₄ [tetrafluorooxomolybdenum]", "note": "[O]* + MoOF₄ → F* + [O]MoOF₃*, where the inhibitor's group is in square brackets. It's taken to have no barrier, which DFT didn't test."}, {"member": "MoO₂(acac)₂ [bis(acetylacetonato)dioxomolybdenum]", "note": "MoO₂(acac)₂ → MoO(acac)₂* + O*. Somewhere on its path other bonds changed too, or an inhibitor was pushed up.", "r²SCAN+rVV10": -2.68, "rev-vdW-DF2": -1.8, "optB88-vdW": -2.29}, {"member": "MoO₂Br₂ [dibromodioxomolybdenum]", "note": "MoO₂Br₂ → MoO₂Br* + Br*.", "r²SCAN+rVV10": -2.08, "rev-vdW-DF2": -1.57, "optB88-vdW": -1.81}, {"member": "MoO₂Cl₂ [dichlorodioxomolybdenum]", "note": "MoO₂Cl₂ → MoOCl₂* + O*. The single point of the reaction's top lies 0.25 eV below the run that made its structure, so the two are probably in different electronic states.", "r²SCAN+rVV10": -2.05, "rev-vdW-DF2": -1.59, "optB88-vdW": -1.82}, {"member": "Ru(EtCp)₂ [bis(ethylcyclopentadienyl)ruthenium]", "note": "Ru(EtCp)₂ → C₁₄H₁₇Ru* + H*, by C–H scission.", "r²SCAN+rVV10": 0.72, "rev-vdW-DF2": 0.94, "optB88-vdW": 0.75}, {"member": "Ru(tmm)(CO)₃ [tricarbonyl(trimethylenemethane)ruthenium]", "note": "Ru(tmm)(CO)₃ → C₇H₅O₃Ru* + H*, by C–H scission. Somewhere on its path inhibitors have moved across the face, with no barrier calculated for that.", "r²SCAN+rVV10": 0.1, "rev-vdW-DF2": 0.3, "optB88-vdW": 0.28}]}, {"quantity": "the whole precursor's adsorption energy on the layer with one molecule missing, in eV", "methods_and_checks": ["Plane-wave PAW DFT on slabs in the DFT code. Learned potentials proposed the structures, r²SCAN+rVV10 converged them, and any other method is a single point on those. Energies have no zero-point terms. Each member has the fastest of its searched reactions, by transition-state theory at 250 °C and 10 Pa, so the sort can change along the series. A product can fall back until its by-product leaves, or until a further step uses it up, which is assumed to take a second. An H atom that splits off an arriving molecule on a metal is assumed not to return. The layer is one packing in a small periodic cell, on an ideal slab, and a missing molecule repeats in every cell. A real layer has a range of gaps, and boundaries and dirt, and can spread aside to make room. A co-reactant can also change it, as by hydrolysing a silane's remaining ligands. So these numbers don't say whether a real film grows. No barrier in a layer has been checked against a measurement. Forty cases on layers were searched again, from another seed and with twice the effort. In r²SCAN+rVV10, 76 bound states moved by 0.06 eV on average (5% of the binding), and three were lower by 0.2 to 0.9 eV. 126 reactions' tops moved by 0.15 eV (13% of their mean distance from the gas's level): 12 were lower by 0.2 to 1.3 eV, and 14 higher by 0.2 to 1.0. So the fastest rate at 250 °C moved over a hundredfold on 17 of 75 faces. Both searches share their potentials and their rules for sites, and can miss the same path. These are calculated steps on ideal slabs, and no forecast of whether or where a film grows, even where the methods agree. A rule that we built on such steps called 22 of 50 published cases of selective deposition rightly (44%), where always saying “no selectivity” gets 25."], "members": [{"member": "Hf(NMe₂)₄ [tetrakis(dimethylamido)hafnium]", "r²SCAN+rVV10": -1.76, "rev-vdW-DF2": -1.28, "optB88-vdW": -1.66}, {"member": "HfCl₄ [hafnium tetrachloride]", "r²SCAN+rVV10": -2.63, "rev-vdW-DF2": -2.2, "optB88-vdW": -2.31}, {"member": "Mo(CO)₆ [hexacarbonylmolybdenum]", "r²SCAN+rVV10": -0.66, "rev-vdW-DF2": -0.5, "optB88-vdW": -0.74}, {"member": "Mo(NMe₂)₄ [tetrakis(dimethylamido)molybdenum]", "note": "It's held by a transfer of charge, with no bond, and so this depends on its coverage.", "r²SCAN+rVV10": -1.62, "rev-vdW-DF2": -1.44, "optB88-vdW": -1.76}, {"member": "MoCl₅ [molybdenum pentachloride]", "r²SCAN+rVV10": -4.06, "rev-vdW-DF2": -3.1, "optB88-vdW": -3.27}, {"member": "MoCp₂H₂ [bis(cyclopentadienyl)dihydridomolybdenum]", "r²SCAN+rVV10": -1.05, "rev-vdW-DF2": -0.86, "optB88-vdW": -1.1}, {"member": "MoF₆ [molybdenum hexafluoride]", "note": "No sound bound state of the whole precursor was found, but a pose reacted as DFT relaxed it."}, {"member": "MoOCl₄ [tetrachlorooxomolybdenum]", "r²SCAN+rVV10": -3.86, "rev-vdW-DF2": -3.05, "optB88-vdW": -3.2}, {"member": "MoO₂(acac)₂ [bis(acetylacetonato)dioxomolybdenum]", "r²SCAN+rVV10": -3.76, "rev-vdW-DF2": -2.89, "optB88-vdW": -3.2}, {"member": "MoO₂Br₂ [dibromodioxomolybdenum]", "r²SCAN+rVV10": -3.12, "rev-vdW-DF2": -2.64, "optB88-vdW": -2.8}, {"member": "MoO₂Cl₂ [dichlorodioxomolybdenum]", "r²SCAN+rVV10": -2.67, "rev-vdW-DF2": -2.25, "optB88-vdW": -2.3}, {"member": "Ru(EtCp)₂ [bis(ethylcyclopentadienyl)ruthenium]", "r²SCAN+rVV10": -1.06, "rev-vdW-DF2": -0.92, "optB88-vdW": -1.24}, {"member": "Ru(tmm)(CO)₃ [tricarbonyl(trimethylenemethane)ruthenium]", "r²SCAN+rVV10": -0.78, "rev-vdW-DF2": -0.64, "optB88-vdW": -0.83}]}, {"quantity": "the energy of the fastest reaction's top on the layer with one molecule missing, from the reactants, in eV", "methods_and_checks": ["Plane-wave PAW DFT on slabs in the DFT code. Learned potentials proposed the structures, r²SCAN+rVV10 converged them, and any other method is a single point on those. Energies have no zero-point terms. Each member has the fastest of its searched reactions, by transition-state theory at 250 °C and 10 Pa, so the sort can change along the series. A product can fall back until its by-product leaves, or until a further step uses it up, which is assumed to take a second. An H atom that splits off an arriving molecule on a metal is assumed not to return. The layer is one packing in a small periodic cell, on an ideal slab, and a missing molecule repeats in every cell. A real layer has a range of gaps, and boundaries and dirt, and can spread aside to make room. A co-reactant can also change it, as by hydrolysing a silane's remaining ligands. So these numbers don't say whether a real film grows. No barrier in a layer has been checked against a measurement. Forty cases on layers were searched again, from another seed and with twice the effort. In r²SCAN+rVV10, 76 bound states moved by 0.06 eV on average (5% of the binding), and three were lower by 0.2 to 0.9 eV. 126 reactions' tops moved by 0.15 eV (13% of their mean distance from the gas's level): 12 were lower by 0.2 to 1.3 eV, and 14 higher by 0.2 to 1.0. So the fastest rate at 250 °C moved over a hundredfold on 17 of 75 faces. Both searches share their potentials and their rules for sites, and can miss the same path. These are calculated steps on ideal slabs, and no forecast of whether or where a film grows, even where the methods agree. A rule that we built on such steps called 22 of 50 published cases of selective deposition rightly (44%), where always saying “no selectivity” gets 25."], "members": [{"member": "Hf(NMe₂)₄ [tetrakis(dimethylamido)hafnium]", "note": "Hf(NMe₂)₄ → C₈H₂₃HfN₄* + H*, by C–H scission.", "r²SCAN+rVV10": -1.45, "rev-vdW-DF2": -1.0, "optB88-vdW": -1.28}, {"member": "HfCl₄ [hafnium tetrachloride]", "note": "HfCl₄ → its products* (Hf–Cl parted). It's taken to have no barrier, which DFT didn't test."}, {"member": "Mo(CO)₆ [hexacarbonylmolybdenum]", "note": "Mo(CO)₆ → Mo(CO)₅* + CO*. No top was located."}, {"member": "Mo(NMe₂)₄ [tetrakis(dimethylamido)molybdenum]", "note": "Mo(NMe₂)₄ → Mo(NMe₂)₃* + NMe₂*.", "r²SCAN+rVV10": -1.44, "rev-vdW-DF2": -0.98, "optB88-vdW": -1.35}, {"member": "MoCl₅ [molybdenum pentachloride]", "note": "MoCl₅ → MoCl₄* + Cl*. It's taken to have no barrier, which DFT didn't test. Somewhere on its path inhibitors have moved across the face, with no barrier calculated for that."}, {"member": "MoCp₂H₂ [bis(cyclopentadienyl)dihydridomolybdenum]", "note": "MoCp₂H₂ → MoH(C₅H₅)₂* + H*. Somewhere on its path inhibitors have moved across the face, with no barrier calculated for that.", "r²SCAN+rVV10": -0.55, "rev-vdW-DF2": -0.38, "optB88-vdW": -0.37}, {"member": "MoF₆ [molybdenum hexafluoride]", "note": "MoF₆ → MoF₄* + F* + F*. Its top is a constrained structure, and no saddle. Somewhere on its path other bonds changed too, or an inhibitor was pushed up.", "r²SCAN+rVV10": -2.57, "rev-vdW-DF2": -1.48, "optB88-vdW": -1.75}, {"member": "MoOCl₄ [tetrachlorooxomolybdenum]", "note": "MoOCl₄ → its products* (Mo–Cl parted). It's taken to have no barrier, which DFT didn't test."}, {"member": "MoOF₄ [tetrafluorooxomolybdenum]", "note": "MoOF₄ → its products* (Mo–F parted). It's taken to have no barrier, which DFT didn't test."}, {"member": "MoO₂(acac)₂ [bis(acetylacetonato)dioxomolybdenum]", "note": "MoO₂(acac)₂ → C₁₀H₁₃MoO₆* + H*, by C–H scission.", "r²SCAN+rVV10": -2.59, "rev-vdW-DF2": -1.8, "optB88-vdW": -2.13}, {"member": "MoO₂Br₂ [dibromodioxomolybdenum]", "note": "MoO₂Br₂ → its products* (Mo–O parted). It's taken to have no barrier, which DFT didn't test."}, {"member": "MoO₂Cl₂ [dichlorodioxomolybdenum]", "note": "MoO₂Cl₂ → its products* (Mo–O parted). It's taken to have no barrier, which DFT didn't test."}, {"member": "Ru(EtCp)₂ [bis(ethylcyclopentadienyl)ruthenium]", "note": "Ru(EtCp)₂ → C₁₄H₁₇Ru* + H*, by C–H scission.", "r²SCAN+rVV10": -0.03, "rev-vdW-DF2": 0.16, "optB88-vdW": -0.04}, {"member": "Ru(tmm)(CO)₃ [tricarbonyl(trimethylenemethane)ruthenium]", "note": "[O]* + Ru(tmm)(CO)₃ → [O]Ru(tmm)(CO)₂* + CO, where the inhibitor's group is in square brackets. Its top is a constrained structure, and no saddle.", "r²SCAN+rVV10": -0.09, "rev-vdW-DF2": 0.31, "optB88-vdW": 0.25}]}]}